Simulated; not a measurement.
{"formula": "K3VO4·7H2O", "space_group": "P2_1", "property": "orbital make-up of the electronic states", "method": {"name": "r²SCAN, with Löwdin's projections of the states", "program": "our DFT code", "known_error": "In our tests on 61 crystals, our DFT code and VASP agreed within 0.05 eV on a centre and 1 point on a share nine times in ten, but another choice of orbitals often changes a share by 10 to 60% of itself, and typically moves a centre by 0.1 eV, or by 0.3 for an early metal's d and 0.7 for a metal's p."}, "notes": ["Our DFT code projects the states on free atoms' orbitals, made orthogonal by Löwdin's method, and our own script averages over energy, so counts and shares are approximate.", "A shell's centre is the mean energy of the middle 80% of its filled states, over all its element's atoms, and its marks are the means around their 10% and 90% points. Its count includes its share of the bonds, so a formally empty shell has one too.", "What a shell has below the lowest energy that is counted, as in the 2s bands of N, O and F, is left out, so its count can be short.", "Energies are from the valence-band top, and states are counted down to −12 eV, or −17 for K 3p. A shell may have gaps between its marks, so its centre is a mean and needn't be a level. Weight in a distant band can pull a mark far out, and the centre too.", "The shares of the highest filled and the lowest empty state are means over any states that are degenerate with them. Those within 0.3 eV can differ, since a flatter band nearby can outweigh that state.", "The rest of the states lies in shells that aren't named, such as most elements' outer s, or in no orbital, as between the atoms. Most metals' empty p shells aren't projected on, so their neighbours' counts and shares take in part of that weight.", "The remaining notes are on the crystal's structure and ground state.", "In a chromate or an alkali metal's vanadate, the gap in r²SCAN can be too wide, as four were by 15 to 23% in our tests."], "structure": {"cell": {"a": 7.981, "b": 9.445, "c": 8.56, "beta": 109.24}, "sites": [["K", "2a", 0.0193, 0, 0.3188], ["K", "2a", 0.0714, 0.1264, 0.7687], ["K", "2a", 0.3583, 0.5996, 0.1309], ["V", "2a", 0.4725, 0.1462, 0.2482], ["O", "2a", 0.0133, 0.6887, 0.9531], ["O", "2a", 0.0292, 0.7601, 0.533], ["O", "2a", 0.2059, 0.4389, 0.3657], ["O", "2a", 0.2652, 0.8753, 0.9341], ["O", "2a", 0.2789, 0.381, 0.8854], ["O", "2a", 0.291, 0.1757, 0.3093], ["O", "2a", 0.3008, 0.8076, 0.3384], ["O", "2a", 0.3192, 0.0641, 0.6174], ["O", "2a", 0.3786, 0.7848, 0.6846], ["O", "2a", 0.4054, 0.135, 0.0383], ["O", "2a", 0.4309, 0.4894, 0.6712], ["H", "2a", 0.0401, 0.3208, 0.419], ["H", "2a", 0.082, 0.7712, 0.9411], ["H", "2a", 0.1036, 0.1962, 0.1337], ["H", "2a", 0.1561, 0.7724, 0.5988], ["H", "2a", 0.2484, 0.3449, 0.3427], ["H", "2a", 0.2902, 0.4633, 0.4766], ["H", "2a", 0.3169, 0.8443, 0.8499], ["H", "2a", 0.3277, 0.9629, 0.9831], ["H", "2a", 0.3302, 0.103, 0.5149], ["H", "2a", 0.3384, 0.2963, 0.9462], ["H", "2a", 0.3345, 0.7878, 0.4568], ["H", "2a", 0.3474, 0.4101, 0.8135], ["H", "2a", 0.3528, 0.9636, 0.6243], ["H", "2a", 0.396, 0.871, 0.3306]], "relaxed_in": "r²SCAN", "starting_structure": "a guess, made by putting other elements into another crystal's structure, and relaxing or resizing it with learned potentials"}, "values": {"filled_shells": {"K 3p": {"electrons_per_atom": 6.0, "centre_eV": -11.17, "lower_mark_eV": -11.3, "upper_mark_eV": -11.0}, "V 3d": {"electrons_per_atom": 3.0, "centre_eV": -2.21, "lower_mark_eV": -3.4, "upper_mark_eV": -1.9}, "O 2p": {"electrons_per_atom": 5.0, "centre_eV": -2.49, "lower_mark_eV": -6.8, "upper_mark_eV": -0.4}, "H 1s": {"electrons_per_atom": 0.4, "centre_eV": -6.38, "lower_mark_eV": -7.2, "upper_mark_eV": -3.5}}, "shares_within_0.3_eV_of_the_valence_band_top_percent": {"O 2p": 98, "H 1s": 1, "the rest": 1}, "shares_within_0.3_eV_of_the_conduction_band_bottom_percent": {"V 3d": 68, "O 2p": 25, "H 1s": 3, "the rest": 3}, "shares_of_the_highest_filled_state_percent": {"O 2p": 99, "the rest": 1}, "shares_of_the_lowest_empty_state_percent": {"V 3d": 69, "O 2p": 24, "H 1s": 5, "the rest": 3}}, "ground_state": {"method": "r²SCAN", "program": "our DFT code", "energy_above_hull_meV_per_atom": 0, "magnetic_order": "none"}, "notes_on_the_results": {"notes": ["The highest energy at which K 3p holds most of the states is −10.99 eV, and the next band begins 3.70 eV above that."]}, "run_times": {"this_property": ["Our DFT code, r²SCAN single point with density of states (58 atoms, 36 k-points, 336-point k-mesh for the density of states): 4.4 min on 16 vCPUs (Intel Xeon)."]}}